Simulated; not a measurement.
{"material": "P6₃/mmc WSe₂(0001) on I4₁/a BaAu₂O₄(110)", "family": "junctions of semiconductors and insulators", "design": {"substrate": "BaAu2O4", "film": "WSe2", "fit": 1}, "method": "One abrupt interface between two stoichiometric slabs in vacuum, at 0 K, with the film strained to the substrate. Indices are on the axes of each space group's standard setting. Each crystal was relaxed beforehand in r²SCAN+rVV10 in VASP. The learned potential PET-MAD ranked its faces and endings, and with D3 chose the arrangement, and but for magnetic metals and some other magnets set the film's thinning and inner displacements and each slab's far face, which DFT holds as they are. r²SCAN+rVV10 in our DFT code (PAW, 480 eV, dipole correction) relaxed up to 6 Å on each side of the interface, and the same atoms of each slab alone, for up to three pairs of endings. The values are those of the pair with the highest work of separation less the cost of its two cuts, which is the potential's less what the bare slabs gain in DFT. Band edges are those of the unstrained bulk crystals in HSE06, plus any spin–orbit shift from r²SCAN in VASP, lined up by the atoms' potentials in each slab's middle, and followed to the interface along any field there.", "check_against_measurements": {"summary": "The valence offsets were compared with published measurements on 103 pairs, whatever face was measured, and the conduction offsets on 40, many of them derived from measured gaps. They were 0.91 and 0.93 eV off (root mean square). Half of the valence offsets were within 0.38 eV, but 19 missed by over 1 eV, and the worst by 3.9 eV. Sorted afterwards, those with a face that is said to be made neutral by a partly filled plane, or with a warning of a field, did no better than predicting no change, and those with a gap of over 6 eV were about 1.2 eV off. The work and the dipole are unchecked. About a fifth of the library was added after this comparison: most of its magnets, ordered alloys and semimetals, every crystal of over 24 atoms, and those with Pr, Nd or a noble gas.", "properties": {"valence offset": {"bar": "missed, with a mean error in a change of 0.92 eV, against a bar of 0.35 and 1.76 for predicting no change", "least_change_taken_as_resolved": "0.95 eV"}, "conduction offset": {"bar": "missed, with a mean error in a change of 0.70 eV, against a bar of 0.35 and 1.42 for predicting no change", "least_change_taken_as_resolved": "0.95 eV"}}}, "known_limit": "Our DFT code often warns that a k-mesh, which is shifted off Γ, lacks the crystal's symmetry. For 107 bulk crystals with that warning, the HSE06 gaps were within 0.1 eV of VASP's. Its effect on the slabs is untested.", "warnings": ["Nothing tests how far the two crystals would react in time, or whether this interface could be grown. Other faces, endings or oxygen contents can give very different values."], "caution": "Some of these results are doubtful; see the notes after them.", "substrate": {"formula": "BaAu2O4", "space_group": "I4_1/a", "lattice_lengths_A": [6.426, 6.426, 10.284], "face": "(110)", "cells_in_the_ending": 1, "outer_planes_before_relaxing": "Au, O₂ at 0.7 Å, Ba at 1.1 Å, O₂ at 1.6 Å (the cut goes through a plane of Au₂, and leaves it partly filled, with Au)", "on_the_relaxed_bare_face": "each element's outermost atom lies at a depth of 0.0 Å for O, 0.6 Å for Au and 1.4 Å for Ba", "hse06_gap_eV": 3.01, "r2scan_rvv10_gap_without_spin_orbit_coupling_eV": 1.83, "spin_orbit_coupling_included": true, "bare_ionisation_energy_eV": 6.74, "bare_electron_affinity_eV": 3.73}, "film": {"formula": "WSe2", "space_group": "P6_3/mmc", "lattice_lengths_A": [3.299, 3.299, 13.083], "face": "(0001)", "cells_in_the_ending": 1, "outer_planes_before_relaxing": "Se, W at 1.7 Å", "on_the_relaxed_bare_face": "each element's outermost atom lies at a depth of 0.0 Å for Se and 1.7 Å for W", "note": "The lattice lengths are the unstrained crystal's, and the bare levels the strained film's.", "hse06_gap_eV": 1.42, "r2scan_rvv10_gap_without_spin_orbit_coupling_eV": 1.12, "spin_orbit_coupling_included": true, "bare_ionisation_energy_eV": 5.08, "bare_electron_affinity_eV": 3.67}, "fit": "10 cells of WSe₂(0001) on 2 of BaAu₂O₄(110), with [11-20] along [1-11], in 93.5 Å² and 232 atoms; the film is strained by +4.0% and −4.7% in the plane and +0.8% along its normal", "values": {"valence_offset_eV": 0.41, "conduction_offset_eV": -1.18, "work_of_separation_J_per_m2": 0.48, "shortest_distance_across_A": 2.6, "interface_dipole_eV": -1.25, "alignment": "straddling (type I), with the lower conduction edge in WSe₂ and the higher valence edge in WSe₂"}, "standard_errors": {}, "definitions": {"valence_offset_eV": "The film's valence edge less the substrate's.", "conduction_offset_eV": "The film's conduction edge less the substrate's.", "work_of_separation_J_per_m2": "The energy to part the interface into two relaxed slabs, with the film still strained.", "shortest_distance_across_A": "The shortest distance between an atom of the substrate and one of the film.", "interface_dipole_eV": "How far joining raises the film's levels against the substrate's, from where a common vacuum level puts them."}, "search": ["the learned potential PET-MAD, with D3's dispersion, relaxed 32 placings, and has a work of separation of 0.25 J/m² for this one", "BaAu₂O₄ ends, before relaxing and in one cell of its face, in Au, O₂ at 0.7 Å, Ba at 1.1 Å, O₂ at 1.6 Å (the cut goes through a plane of Au₂, and leaves it partly filled, with Au)", "WSe₂ ends, before relaxing and in one cell of its face, in Se, W at 1.7 Å"], "other_endings": [], "bonding": "shortest distance across 2.60 Å (Se–Au, the film's atom first); contacts within 1.17 times their covalent radii and 0.7 Å of both atoms' shortest: Se–Au 2.1 per nm² at 2.60–2.68 Å, Se–Ba 2.1 per nm² at 3.67–3.79 Å", "structure": {"cell_A": [[6.862, 0.0, 0.0], [-1.689, 13.619, 0.0], [0.0, 0.0, 57.6]], "symbols": "Au O O Ba O O Au Au O O Ba O O Au Au O O Ba O O Au Au O O Ba O O Au Au O O Ba O O Au Au O O Ba O O Au Au O O Ba O O Au Au O O Ba O O Au Au O O Ba O O Au Au O O Ba O O Au Au O O Ba O O Au Au O O Ba O O Au Au O O Ba O O Au Au O O Ba O O Au Au O O Ba O O Au Au O O Ba O O Au Se W Se Se W Se Se W Se Se W Se Se W Se Se W Se Se W Se Se W Se Se W Se Se W Se Se W Se Se W Se Se W Se Se W Se Se W Se Se W Se Se W Se Se W Se Se W Se Se W Se Se W Se Se W Se Se W Se Se W Se Se W Se Se W Se Se W Se Se W Se Se W Se Se W Se Se W Se Se W Se Se W Se Se W Se Se W Se Se W Se Se W Se Se W Se Se W Se Se W Se", "substrate_atoms": 112, "positions_from_the_learned_potential_A": [[3.12, 5.54, 7.19], [4.77, 0.61, 7.29], [3.66, 3.67, 7.42], [6.11, 3.21, 7.82], [5.95, 5.92, 8.47], [1.51, 4.97, 8.3], [3.46, 13.6, 9.2], [-0.03, 13.52, 9.05], [0.83, 1.65, 9.6], [3.37, 0.7, 9.82], [2.93, 3.36, 10.07], [5.73, 3.3, 10.54], [4.4, 5.72, 10.91], [6.64, 1.68, 11.32], [6.22, 5.07, 11.36], [1.19, 4.46, 11.9], [0.71, 0.07, 12.09], [3.43, 0.0, 12.46], [3.01, 2.68, 12.85], [5.55, 1.67, 13.01], [1.29, 3.4, 13.6], [4.72, 3.4, 13.6], [3.9, 5.14, 14.19], [-0.42, 4.13, 14.35], [0.0, 0.0, 14.74], [1.86, 6.72, 15.12], [1.4, 2.31, 15.28], [2.8, 5.11, 15.87], [3.22, 1.7, 15.87], [5.04, 1.1, 16.46], [3.73, 3.5, 16.62], [-0.42, 3.4, 17.01], [6.02, 6.08, 17.39], [1.7, 5.08, 17.55], [5.15, -0.0, 18.14], [1.72, 0.0, 18.14], [0.89, 1.73, 18.73], [3.43, 0.73, 18.89], [3.01, 3.41, 19.35], [5.73, 3.33, 19.65], [4.41, 5.73, 19.82], [6.64, 1.71, 20.42], [6.22, 5.12, 20.4], [1.18, 4.5, 21.0], [0.67, 0.09, 21.16], [1.73, 13.61, 21.57], [2.99, 2.69, 22.03], [5.55, 1.69, 22.09], [1.27, 3.47, 22.72], [4.72, 3.46, 22.68], [3.94, 5.17, 23.17], [-0.44, 4.23, 23.38], [4.97, 13.57, 23.77], [1.71, 6.97, 24.24], [1.21, 2.49, 24.44], [2.7, 1.26, 25.05], [2.27, 12.35, 7.19], [3.92, 7.42, 7.29], [2.82, 10.48, 7.42], [5.27, 10.02, 7.82], [5.1, 12.73, 8.47], [0.67, 11.78, 8.3], [4.3, 6.79, 9.2], [0.81, 6.71, 9.05], [-0.01, 8.46, 9.6], [2.52, 7.51, 9.82], [2.08, 10.17, 10.07], [4.88, 10.11, 10.54], [3.56, 12.53, 10.91], [5.8, 8.49, 11.32], [5.38, 11.88, 11.36], [0.35, 11.27, 11.9], [-0.13, 6.88, 12.09], [2.59, 6.81, 12.46], [2.16, 9.49, 12.85], [4.71, 8.48, 13.01], [0.45, 10.21, 13.6], [3.88, 10.21, 13.6], [3.05, 11.95, 14.19], [-1.26, 10.94, 14.35], [-0.84, 6.81, 14.74], [1.02, 13.53, 15.12], [0.56, 9.12, 15.28], [1.95, 11.92, 15.87], [2.38, 8.51, 15.87], [4.2, 7.91, 16.46], [2.89, 10.31, 16.62], [-1.27, 10.21, 17.01], [5.17, 12.89, 17.39], [0.85, 11.89, 17.55], [4.3, 6.81, 18.14], [0.87, 6.81, 18.14], [0.04, 8.54, 18.73], [2.59, 7.54, 18.89], [2.18, 10.18, 19.32], [4.89, 10.12, 19.64], [3.56, 12.51, 19.79], [5.8, 8.5, 20.42], [5.38, 11.93, 20.37], [0.35, 11.34, 20.91], [-0.16, 6.89, 21.19], [2.56, 6.8, 21.72], [2.1, 9.49, 22.0], [4.69, 8.49, 22.09], [0.38, 10.32, 22.62], [3.84, 10.27, 22.62], [3.05, 11.98, 23.09], [-1.34, 11.11, 23.23], [5.9, 6.75, 23.79], [0.72, 13.38, 23.93], [0.19, 9.29, 24.31], [1.7, 8.57, 25.29], [4.67, 12.14, 50.41], [2.95, 11.27, 48.74], [4.67, 12.14, 47.08], [2.96, 11.28, 43.73], [4.68, 12.16, 42.06], [2.96, 11.28, 40.39], [4.68, 12.16, 37.14], [2.96, 11.28, 35.47], [4.68, 12.16, 33.8], [1.29, 10.35, 30.58], [3.02, 11.2, 28.91], [1.33, 10.32, 27.23], [2.95, 9.42, 50.41], [1.23, 8.54, 48.74], [2.95, 9.42, 47.08], [1.24, 8.56, 43.73], [2.96, 9.43, 42.06], [1.24, 8.56, 40.39], [2.96, 9.44, 37.14], [1.24, 8.56, 35.47], [2.96, 9.44, 33.8], [-0.45, 7.62, 30.59], [1.29, 8.49, 28.95], [-0.46, 7.61, 27.31], [1.24, 12.14, 50.41], [-0.48, 11.27, 48.74], [1.24, 12.14, 47.08], [-0.47, 11.28, 43.73], [1.25, 12.16, 42.06], [-0.47, 11.28, 40.39], [1.25, 12.16, 37.14], [-0.47, 11.28, 35.47], [1.25, 12.16, 33.8], [4.72, 10.35, 30.59], [-0.43, 11.19, 28.91], [4.73, 10.33, 27.23], [-0.49, 9.42, 50.41], [4.66, 8.54, 48.74], [-0.48, 9.42, 47.08], [4.67, 8.56, 43.73], [-0.47, 9.43, 42.06], [4.67, 8.56, 40.39], [-0.47, 9.44, 37.14], [4.67, 8.56, 35.47], [-0.47, 9.44, 33.8], [2.99, 7.6, 30.59], [4.69, 8.51, 28.93], [3.01, 7.62, 27.27], [4.66, 6.7, 50.41], [2.94, 5.82, 48.74], [4.66, 6.69, 47.08], [2.95, 5.84, 43.73], [4.67, 6.71, 42.06], [2.95, 5.84, 40.39], [4.67, 6.71, 37.14], [2.95, 5.84, 35.47], [4.67, 6.71, 33.8], [1.27, 4.88, 30.59], [2.96, 5.75, 28.91], [1.25, 4.89, 27.24], [2.93, 3.97, 50.41], [1.22, 3.1, 48.74], [2.94, 3.97, 47.08], [1.23, 3.11, 43.73], [2.95, 3.99, 42.06], [1.23, 3.11, 40.39], [2.95, 3.99, 37.14], [1.23, 3.11, 35.47], [2.95, 3.99, 33.8], [6.41, 2.16, 30.59], [1.24, 3.05, 28.91], [6.41, 2.17, 27.23], [1.22, 6.7, 50.41], [-0.49, 5.82, 48.74], [1.23, 6.69, 47.08], [-0.48, 5.84, 43.73], [1.24, 6.71, 42.06], [-0.48, 5.84, 40.39], [1.24, 6.71, 37.14], [-0.48, 5.84, 35.47], [1.24, 6.71, 33.8], [4.68, 4.88, 30.58], [-0.45, 5.75, 28.94], [4.7, 4.89, 27.26], [6.37, 3.97, 50.41], [4.65, 3.1, 48.74], [6.37, 3.97, 47.08], [4.66, 3.11, 43.73], [-0.48, 3.99, 42.06], [4.66, 3.11, 40.39], [-0.48, 3.99, 37.14], [4.66, 3.11, 35.47], [-0.48, 3.99, 33.8], [2.98, 2.16, 30.57], [4.72, 3.04, 28.92], [2.99, 2.2, 27.3], [4.64, 1.25, 50.41], [2.93, 0.37, 48.74], [4.65, 1.25, 47.08], [2.94, 0.39, 43.73], [4.66, 1.26, 42.06], [2.94, 0.39, 40.39], [4.66, 1.26, 37.14], [2.94, 0.39, 35.47], [4.66, 1.26, 33.8], [-0.43, 13.05, 30.56], [2.98, 0.31, 28.92], [-0.44, 13.05, 27.26], [1.21, 1.25, 50.41], [6.36, 0.37, 48.74], [1.22, 1.25, 47.08], [6.37, 0.39, 43.73], [1.23, 1.26, 42.06], [6.37, 0.39, 40.39], [1.23, 1.26, 37.14], [6.37, 0.39, 35.47], [1.23, 1.26, 33.8], [3.0, 13.05, 30.58], [6.39, 0.32, 28.91], [3.0, 13.05, 27.23]], "relaxed_positions_A": [[3.12, 5.54, 7.19], [4.77, 0.61, 7.29], [3.66, 3.67, 7.42], [6.11, 3.21, 7.82], [5.95, 5.92, 8.47], [1.51, 4.97, 8.3], [3.46, 13.6, 9.2], [-0.03, 13.52, 9.05], [0.83, 1.65, 9.6], [3.37, 0.7, 9.82], [2.93, 3.36, 10.07], [5.73, 3.3, 10.54], [4.4, 5.72, 10.91], [6.64, 1.68, 11.32], [6.22, 5.07, 11.36], [1.19, 4.46, 11.9], [0.71, 0.07, 12.09], [3.43, 0.0, 12.46], [3.01, 2.68, 12.85], [5.55, 1.67, 13.01], [1.29, 3.4, 13.6], [4.72, 3.4, 13.6], [3.9, 5.14, 14.19], [-0.42, 4.13, 14.35], [0.0, 0.0, 14.74], [1.86, 6.72, 15.12], [1.4, 2.31, 15.28], [2.8, 5.11, 15.87], [3.22, 1.7, 15.87], [5.04, 1.1, 16.46], [3.73, 3.5, 16.62], [-0.42, 3.4, 17.01], [6.02, 6.08, 17.39], [1.7, 5.08, 17.55], [5.15, 0.0, 18.14], [1.72, 0.0, 18.14], [0.89, 1.73, 18.73], [3.43, 0.73, 18.89], [2.99, 3.47, 19.31], [5.73, 3.32, 19.67], [4.43, 5.72, 19.82], [6.63, 1.69, 20.41], [6.22, 5.1, 20.47], [1.15, 4.5, 21.17], [0.65, 0.07, 21.19], [1.66, 13.7, 21.33], [3.05, 2.71, 21.91], [5.5, 1.61, 22.06], [1.34, 3.26, 22.77], [4.76, 3.38, 22.72], [4.02, 5.13, 23.19], [-0.37, 3.92, 23.59], [4.96, 13.7, 23.76], [1.9, 6.94, 24.21], [1.6, 1.95, 24.31], [3.03, 0.53, 24.37], [2.27, 12.35, 7.19], [3.92, 7.42, 7.29], [2.82, 10.48, 7.42], [5.27, 10.02, 7.82], [5.1, 12.73, 8.47], [0.67, 11.78, 8.3], [4.3, 6.79, 9.2], [0.81, 6.71, 9.05], [-0.01, 8.46, 9.6], [2.52, 7.51, 9.82], [2.08, 10.17, 10.07], [4.88, 10.11, 10.54], [3.56, 12.53, 10.91], [5.8, 8.49, 11.32], [5.38, 11.88, 11.36], [0.35, 11.27, 11.9], [-0.13, 6.88, 12.09], [2.59, 6.81, 12.46], [2.16, 9.49, 12.85], [4.71, 8.48, 13.01], [0.45, 10.21, 13.6], [3.88, 10.21, 13.6], [3.05, 11.95, 14.19], [-1.26, 10.94, 14.35], [-0.84, 6.81, 14.74], [1.02, 13.53, 15.12], [0.56, 9.12, 15.28], [1.95, 11.92, 15.87], [2.38, 8.51, 15.87], [4.2, 7.91, 16.46], [2.89, 10.31, 16.62], [-1.27, 10.21, 17.01], [5.17, 12.89, 17.39], [0.85, 11.89, 17.55], [4.3, 6.81, 18.14], [0.87, 6.81, 18.14], [0.04, 8.54, 18.73], [2.59, 7.54, 18.89], [2.16, 10.17, 19.3], [4.87, 10.12, 19.66], [3.54, 12.5, 19.8], [5.79, 8.53, 20.43], [5.36, 11.92, 20.39], [0.33, 11.34, 20.98], [-0.16, 6.91, 21.21], [2.61, 6.75, 21.66], [2.05, 9.47, 22.05], [4.67, 8.56, 22.14], [0.32, 10.29, 22.67], [3.78, 10.27, 22.7], [2.84, 12.05, 23.06], [-1.38, 11.13, 23.29], [6.02, 6.57, 23.74], [2.62, 12.52, 24.44], [0.15, 9.2, 24.29], [1.78, 8.59, 25.18], [4.77, 12.45, 50.47], [3.05, 11.57, 48.8], [4.77, 12.45, 47.14], [3.07, 11.59, 43.79], [4.78, 12.46, 42.12], [3.07, 11.59, 40.45], [4.78, 12.47, 37.2], [3.07, 11.59, 35.53], [4.78, 12.46, 33.86], [1.35, 10.36, 30.51], [3.09, 11.22, 28.85], [1.39, 10.35, 27.17], [3.05, 9.73, 50.47], [1.33, 8.85, 48.8], [3.05, 9.72, 47.14], [1.35, 8.87, 43.79], [3.06, 9.74, 42.12], [1.34, 8.87, 40.45], [3.06, 9.74, 37.2], [1.34, 8.87, 35.53], [3.06, 9.74, 33.86], [-0.38, 7.62, 30.54], [1.34, 8.5, 28.88], [-0.39, 7.62, 27.23], [1.34, 12.45, 50.47], [-0.38, 11.57, 48.8], [1.34, 12.45, 47.14], [-0.36, 11.59, 43.79], [1.35, 12.46, 42.12], [-0.37, 11.59, 40.45], [1.35, 12.47, 37.2], [-0.37, 11.59, 35.53], [1.35, 12.46, 33.86], [4.79, 10.37, 30.53], [-0.37, 11.22, 28.83], [4.78, 10.35, 27.16], [-0.38, 9.73, 50.47], [4.76, 8.85, 48.8], [-0.38, 9.72, 47.14], [4.78, 8.87, 43.79], [-0.37, 9.74, 42.12], [4.78, 8.87, 40.45], [-0.37, 9.74, 37.2], [4.78, 8.87, 35.53], [-0.37, 9.74, 33.86], [3.06, 7.61, 30.52], [4.78, 8.52, 28.88], [3.09, 7.63, 27.22], [4.76, 7.0, 50.47], [3.04, 6.13, 48.8], [4.76, 7.0, 47.14], [3.06, 6.14, 43.79], [4.77, 7.02, 42.12], [3.06, 6.14, 40.45], [4.77, 7.02, 37.2], [3.05, 6.14, 35.53], [4.77, 7.02, 33.86], [1.34, 4.89, 30.52], [3.05, 5.76, 28.84], [1.33, 4.89, 27.16], [3.04, 4.28, 50.47], [1.32, 3.4, 48.8], [3.04, 4.28, 47.14], [1.33, 3.42, 43.79], [3.05, 4.29, 42.12], [1.33, 3.42, 40.45], [3.05, 4.29, 37.2], [1.33, 3.42, 35.53], [3.05, 4.29, 33.86], [6.48, 2.18, 30.52], [1.33, 3.05, 28.84], [6.48, 2.18, 27.16], [1.33, 7.0, 50.47], [-0.39, 6.13, 48.8], [1.33, 7.0, 47.14], [-0.38, 6.14, 43.79], [1.34, 7.02, 42.12], [-0.38, 6.14, 40.45], [1.34, 7.02, 37.2], [-0.38, 6.14, 35.53], [1.34, 7.02, 33.86], [4.76, 4.89, 30.52], [-0.38, 5.76, 28.86], [4.77, 4.89, 27.17], [6.47, 4.28, 50.47], [4.75, 3.4, 48.8], [6.47, 4.28, 47.14], [4.77, 3.42, 43.79], [-0.38, 4.29, 42.12], [4.77, 3.42, 40.45], [-0.38, 4.29, 37.2], [4.76, 3.42, 35.53], [-0.38, 4.29, 33.86], [3.04, 2.18, 30.51], [4.76, 3.04, 28.85], [3.05, 2.18, 27.17], [4.75, 1.56, 50.47], [3.03, 0.68, 48.8], [4.75, 1.55, 47.14], [3.04, 0.69, 43.79], [4.76, 1.57, 42.12], [3.04, 0.7, 40.45], [4.76, 1.57, 37.2], [3.04, 0.69, 35.53], [4.76, 1.57, 33.86], [-0.36, 13.07, 30.51], [3.04, 0.33, 28.84], [-0.36, 13.08, 27.17], [1.32, 1.56, 50.47], [6.46, 0.68, 48.8], [1.32, 1.55, 47.14], [6.48, 0.69, 43.79], [1.33, 1.57, 42.12], [6.48, 0.7, 40.45], [1.33, 1.57, 37.2], [6.47, 0.69, 35.53], [1.33, 1.57, 33.86], [3.07, 13.08, 30.52], [6.48, 0.33, 28.85], [3.07, 13.08, 27.19]], "largest_force_eV_per_A": 0.027}, "notes_on_the_results": {"warnings": ["Alone, the slab of BaAu₂O₄ has states deep in its gap, as a face that isn't fully reconstructed does. Its bare levels, the dipole and the work may therefore be far from a real surface's, and so may the line-up where the crystals hardly bond.", "The joined cell has rearranged, moving an atom of O in BaAu₂O₄ by 1.9 Å and an atom of W in WSe₂ by 2.1 Å, and another search could end elsewhere.", "Alone, the slab of BaAu₂O₄ has rearranged, moving an atom of O by 2.4 Å. Its bare levels are that slab's, and the work is measured against it.", "Alone, the slab of WSe₂ has rearranged, moving an atom of Se by 1.7 Å, much as in the joined cell. Its bare levels are that slab's, and the work is measured against it."]}, "run_times": ["structure search with the learned potential PET-MAD and D3 (232 atoms): 549 s on 16 vCPUs (AMD EPYC).", "r²SCAN+rVV10 potentials and edges of a bulk crystal in our DFT code, 2 runs (6 to 14 atoms): 6 to 7 s each on 16 vCPUs (AMD EPYC).", "HSE06 band edges of a bulk crystal in our DFT code, 2 runs (6 to 14 atoms): 15 to 18 s each on 16 vCPUs (AMD EPYC, Intel Xeon).", "r²SCAN+rVV10 relaxation of a slab in our DFT code, 3 runs (112 to 232 atoms): 199 to 2,503 s each on 16 vCPUs (AMD EPYC).", "r²SCAN+rVV10 single point of a slab in our DFT code, 3 runs (112 to 232 atoms): 117 to 488 s each on 16 vCPUs (AMD EPYC, Intel Xeon)."]}